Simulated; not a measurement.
{"material": "Cmc2₁ BaZnF₄(010) on P6₃/mmc AgAlO₂(10-10)", "family": "junctions of semiconductors and insulators", "design": {"substrate": "AgAlO2", "film": "BaZnF4", "fit": 1}, "method": "One abrupt interface between two stoichiometric slabs in vacuum, at 0 K, with the film strained to the substrate. Indices are on the axes of each space group's standard setting. Each crystal was relaxed beforehand in r²SCAN+rVV10 in VASP. The learned potential PET-MAD ranked its faces and endings, and with D3 chose the arrangement, and but for magnetic metals and some other magnets set the film's thinning and inner displacements and each slab's far face, which DFT holds as they are. r²SCAN+rVV10 in our DFT code (PAW, 480 eV, dipole correction) relaxed up to 6 Å on each side of the interface, and the same atoms of each slab alone, for up to three pairs of endings. The values are those of the pair with the highest work of separation less the cost of its two cuts, which is the potential's less what the bare slabs gain in DFT. Band edges are those of the unstrained bulk crystals in HSE06, plus any spin–orbit shift from r²SCAN in VASP, lined up by the atoms' potentials in each slab's middle, and followed to the interface along any field there.", "check_against_measurements": {"summary": "The valence offsets were compared with published measurements on 103 pairs, whatever face was measured, and the conduction offsets on 40, many of them derived from measured gaps. They were 0.91 and 0.93 eV off (root mean square). Half of the valence offsets were within 0.38 eV, but 19 missed by over 1 eV, and the worst by 3.9 eV. Sorted afterwards, those with a face that is said to be made neutral by a partly filled plane, or with a warning of a field, did no better than predicting no change, and those with a gap of over 6 eV were about 1.2 eV off. The work and the dipole are unchecked. About a fifth of the library was added after this comparison: most of its magnets, ordered alloys and semimetals, every crystal of over 24 atoms, and those with Pr, Nd or a noble gas.", "properties": {"valence offset": {"bar": "missed, with a mean error in a change of 0.92 eV, against a bar of 0.35 and 1.76 for predicting no change", "least_change_taken_as_resolved": "0.95 eV"}, "conduction offset": {"bar": "missed, with a mean error in a change of 0.70 eV, against a bar of 0.35 and 1.42 for predicting no change", "least_change_taken_as_resolved": "0.95 eV"}}}, "known_limit": "Our DFT code often warns that a k-mesh, which is shifted off Γ, lacks the crystal's symmetry. For 107 bulk crystals with that warning, the HSE06 gaps were within 0.1 eV of VASP's. Its effect on the slabs is untested.", "warnings": ["Nothing tests how far the two crystals would react in time, or whether this interface could be grown. Other faces, endings or oxygen contents can give very different values."], "substrate": {"formula": "AgAlO2", "space_group": "P6_3/mmc", "lattice_lengths_A": [2.869, 2.869, 12.224], "face": "(10-10)", "cells_in_the_ending": 1, "outer_planes_before_relaxing": "AgO₂, Al₂ at 0.8 Å, AgO₂ at 1.7 Å, AgO₂ at 2.5 Å", "on_the_relaxed_bare_face": "each element's outermost atom lies at a depth of 0.0 Å for Ag, 0.2 Å for O and 1.0 Å for Al", "hse06_gap_eV": 2.88, "r2scan_rvv10_gap_without_spin_orbit_coupling_eV": 1.92, "spin_orbit_coupling_included": true, "bare_ionisation_energy_eV": 6.54, "bare_electron_affinity_eV": 3.67}, "film": {"formula": "BaZnF4", "space_group": "Cmc2_1", "lattice_lengths_A": [4.213, 14.326, 5.765], "face": "(010)", "cells_in_the_ending": 1, "outer_planes_before_relaxing": "F, F at 0.4 Å, Ba at 0.8 Å, ZnF at 1.7 Å", "on_the_relaxed_bare_face": "each element's outermost atom lies at a depth of 0.0 Å for F, 0.9 Å for Ba and 1.5 Å for Zn", "note": "The lattice lengths are the unstrained crystal's, and the bare levels the strained film's.", "hse06_gap_eV": 7.17, "r2scan_rvv10_gap_without_spin_orbit_coupling_eV": 5.39, "spin_orbit_coupling_included": true, "bare_ionisation_energy_eV": 9.25, "bare_electron_affinity_eV": 2.08}, "fit": "3 cells of BaZnF₄(010) on 2 of AgAlO₂(10-10), with [001] along [1-210], in 70.1 Å² and 236 atoms; the film is strained by −0.5% and −3.3% in the plane and +2.1% along its normal", "values": {"valence_offset_eV": -3.88, "conduction_offset_eV": 0.41, "work_of_separation_J_per_m2": 0.67, "shortest_distance_across_A": 2.15, "interface_dipole_eV": -1.18, "alignment": "straddling (type I), with the lower conduction edge in AgAlO₂ and the higher valence edge in AgAlO₂"}, "standard_errors": {}, "definitions": {"valence_offset_eV": "The film's valence edge less the substrate's.", "conduction_offset_eV": "The film's conduction edge less the substrate's.", "work_of_separation_J_per_m2": "The energy to part the interface into two relaxed slabs, with the film still strained.", "shortest_distance_across_A": "The shortest distance between an atom of the substrate and one of the film.", "interface_dipole_eV": "How far joining raises the film's levels against the substrate's, from where a common vacuum level puts them."}, "search": ["the learned potential PET-MAD, with D3's dispersion, relaxed 32 placings, and has a work of separation of 0.76 J/m² for this one", "AgAlO₂ ends, before relaxing and in one cell of its face, in AgO₂, Al₂ at 0.8 Å, AgO₂ at 1.7 Å, AgO₂ at 2.5 Å", "BaZnF₄ ends, before relaxing and in one cell of its face, in F, F at 0.4 Å, Ba at 0.8 Å, ZnF at 1.7 Å"], "other_endings": [], "bonding": "shortest distance across 2.15 Å (F–Al, the film's atom first); contacts within 1.17 times their covalent radii and 0.7 Å of both atoms' shortest: Ba–O 2.9 per nm² at 2.50 Å, Zn–Ag 1.4 per nm² at 3.12 Å, Ba–Ag 1.4 per nm² at 3.68 Å", "structure": {"cell_A": [[5.738, 0.0, 0.0], [0.0, 12.224, 0.0], [0.0, 0.0, 56.0]], "symbols": "Ag O O Al Al Ag O O Ag O O Al Al Ag O O Ag O O Al Al Ag O O Ag O O Al Al Ag O O Ag O O Al Al Ag O O Ag O O Al Al Ag O O Ag O O Al Al Ag O O Ag O O Al Al Ag O O Ag O O Al Al Ag O O Ag O O Al Al Ag O O Ag O O Al Al Ag O O Ag O O Al Al Ag O O Ag O O Al Al Ag O O Ag O O Al Al Ag O O Ag O O Al Al Ag O O Ag O O Al Al Ag O O F F Ba Zn F F F F Zn Ba F F F F Ba Zn F F F F Zn Ba F F F F Ba Zn F F F F Zn Ba F F F F Ba Zn F F F F Zn Ba F F F F Ba Zn F F F F Zn Ba F F F F Ba Zn F F F F Zn Ba F F F F Ba Zn F F F F Zn Ba F F F F Ba Zn F F F F Zn Ba F F F F Ba Zn F F F F Zn Ba F F", "substrate_atoms": 128, "positions_from_the_learned_potential_A": [[0.0, 3.05, 7.6], [5.74, 0.95, 7.78], [5.74, 5.16, 7.78], [1.43, 0.21, 8.62], [1.43, 5.9, 8.62], [2.87, 9.17, 9.32], [2.87, 11.29, 9.32], [2.87, 7.04, 9.32], [1.43, 3.05, 10.2], [1.43, 0.96, 10.31], [1.43, 5.15, 10.31], [5.74, 12.2, 11.07], [5.74, 6.13, 11.07], [1.44, 9.17, 11.86], [1.43, 11.25, 11.89], [1.43, 7.08, 11.89], [0.0, 3.06, 12.7], [0.0, 0.94, 12.73], [5.74, 5.17, 12.73], [1.43, 0.0, 13.55], [1.43, 6.11, 13.55], [2.87, 9.17, 14.38], [2.87, 11.27, 14.38], [2.87, 7.07, 14.38], [1.43, 3.06, 15.21], [1.43, 0.95, 15.21], [1.43, 5.16, 15.21], [0.0, 0.0, 16.03], [0.0, 6.11, 16.03], [1.43, 9.17, 16.86], [1.43, 11.27, 16.86], [1.43, 7.07, 16.86], [0.0, 3.06, 17.69], [0.0, 0.95, 17.69], [0.0, 5.16, 17.69], [1.43, 0.0, 18.52], [1.43, 6.11, 18.52], [2.87, 9.17, 19.35], [2.87, 11.27, 19.35], [2.87, 7.07, 19.35], [1.43, 3.06, 20.18], [1.43, 0.95, 20.18], [1.43, 5.16, 20.18], [0.0, 0.0, 21.0], [0.0, 6.11, 21.0], [1.43, 9.17, 21.8], [1.43, 11.27, 21.82], [1.43, 7.06, 21.82], [0.01, 3.06, 22.69], [0.0, 0.96, 22.65], [0.0, 5.15, 22.65], [1.43, 0.02, 23.5], [1.43, 6.09, 23.5], [2.85, 9.17, 24.21], [2.87, 11.29, 24.27], [2.87, 7.04, 24.27], [1.44, 3.06, 25.24], [1.44, 0.97, 25.19], [1.44, 5.14, 25.2], [0.02, 12.15, 26.0], [0.02, 6.18, 26.0], [1.47, 9.17, 26.63], [1.44, 11.27, 26.74], [1.44, 7.06, 26.74], [2.87, 3.05, 7.6], [2.87, 0.95, 7.78], [2.87, 5.16, 7.78], [4.3, 0.21, 8.62], [4.3, 5.9, 8.62], [0.0, 9.17, 9.32], [5.74, 11.29, 9.32], [5.74, 7.04, 9.32], [4.3, 3.05, 10.2], [4.3, 0.96, 10.31], [4.3, 5.15, 10.31], [2.87, 12.2, 11.07], [2.87, 6.13, 11.07], [4.3, 9.17, 11.86], [4.3, 11.25, 11.89], [4.3, 7.08, 11.89], [2.87, 3.06, 12.7], [2.87, 0.94, 12.73], [2.87, 5.17, 12.73], [4.3, 0.0, 13.55], [4.3, 6.11, 13.55], [5.74, 9.17, 14.38], [5.74, 11.27, 14.38], [5.74, 7.07, 14.38], [4.3, 3.06, 15.21], [4.3, 0.95, 15.21], [4.3, 5.16, 15.21], [2.87, 0.0, 16.03], [2.87, 6.11, 16.03], [4.3, 9.17, 16.86], [4.3, 11.27, 16.86], [4.3, 7.07, 16.86], [2.87, 3.06, 17.69], [2.87, 0.95, 17.69], [2.87, 5.16, 17.69], [4.3, 0.0, 18.52], [4.3, 6.11, 18.52], [5.74, 9.17, 19.35], [5.74, 11.27, 19.35], [5.74, 7.07, 19.35], [4.3, 3.06, 20.18], [4.3, 0.95, 20.18], [4.3, 5.16, 20.18], [2.87, 0.0, 21.0], [2.87, 6.11, 21.0], [4.31, 9.17, 21.81], [4.3, 11.27, 21.82], [4.31, 7.06, 21.82], [2.87, 3.06, 22.69], [2.87, 0.96, 22.65], [2.87, 5.15, 22.65], [4.31, 0.02, 23.5], [4.31, 6.09, 23.5], [0.02, 9.17, 24.23], [0.0, 11.29, 24.28], [0.0, 7.04, 24.28], [4.31, 3.06, 25.19], [4.3, 0.97, 25.21], [4.3, 5.14, 25.21], [2.85, 12.14, 25.97], [2.85, 6.2, 25.98], [4.28, 9.17, 26.5], [4.3, 11.27, 26.71], [4.3, 7.07, 26.71], [3.02, 9.17, 48.4], [0.18, 9.17, 48.02], [1.62, 11.2, 47.46], [4.31, 9.17, 46.93], [4.29, 11.21, 46.68], [2.51, 9.16, 45.85], [5.3, 9.17, 45.16], [1.34, 11.21, 44.43], [1.37, 9.17, 44.23], [4.44, 11.2, 43.39], [2.9, 9.18, 43.02], [0.2, 9.16, 42.61], [3.07, 7.13, 41.14], [0.02, 11.21, 40.74], [1.57, 9.17, 40.36], [4.24, 11.2, 39.5], [4.21, 9.16, 39.34], [2.38, 11.19, 38.64], [5.25, 7.12, 37.79], [1.34, 9.16, 37.1], [1.37, 7.12, 36.93], [4.44, 9.17, 36.08], [2.9, 11.21, 35.7], [0.2, 11.19, 35.3], [3.07, 9.16, 33.82], [0.02, 9.18, 33.42], [1.56, 11.21, 33.1], [4.21, 9.17, 32.29], [4.18, 11.28, 32.05], [2.38, 9.17, 31.41], [5.39, 9.16, 30.81], [1.39, 7.02, 29.84], [1.35, 9.17, 29.73], [4.31, 7.03, 29.23], [3.01, 9.17, 28.81], [5.67, 9.18, 28.46], [3.02, 1.02, 48.4], [0.18, 1.02, 48.02], [1.62, 3.06, 47.46], [4.31, 1.02, 46.93], [4.29, 3.06, 46.68], [2.51, 1.02, 45.85], [5.3, 1.02, 45.16], [1.34, 3.06, 44.43], [1.37, 1.02, 44.23], [4.44, 3.06, 43.39], [2.9, 1.03, 43.02], [0.2, 1.01, 42.61], [3.07, 11.2, 41.14], [0.02, 3.06, 40.74], [1.57, 1.02, 40.36], [4.24, 3.05, 39.5], [4.21, 1.01, 39.34], [2.38, 3.04, 38.64], [5.25, 11.2, 37.79], [1.34, 1.01, 37.1], [1.37, 11.2, 36.93], [4.44, 1.02, 36.08], [2.9, 3.07, 35.7], [0.2, 3.05, 35.3], [3.07, 1.01, 33.82], [0.02, 1.03, 33.42], [1.57, 3.06, 33.1], [4.28, 1.07, 32.17], [4.26, 3.06, 32.14], [2.81, 1.21, 30.74], [5.56, 1.2, 30.52], [1.39, 11.32, 29.84], [1.4, 1.0, 29.17], [4.3, 11.31, 29.23], [2.89, 1.07, 27.83], [5.72, 1.08, 27.72], [3.02, 5.09, 48.4], [0.18, 5.09, 48.02], [1.62, 7.13, 47.46], [4.31, 5.09, 46.93], [4.29, 7.13, 46.68], [2.51, 5.09, 45.85], [5.3, 5.09, 45.16], [1.34, 7.13, 44.43], [1.37, 5.09, 44.23], [4.44, 7.13, 43.39], [2.9, 5.1, 43.02], [0.2, 5.08, 42.61], [3.07, 3.05, 41.14], [0.02, 7.14, 40.74], [1.57, 5.09, 40.36], [4.24, 7.12, 39.5], [4.21, 5.09, 39.34], [2.38, 7.12, 38.64], [5.25, 3.05, 37.79], [1.34, 5.09, 37.1], [1.37, 3.05, 36.93], [4.44, 5.09, 36.08], [2.9, 7.14, 35.7], [0.2, 7.12, 35.3], [3.07, 5.09, 33.82], [0.02, 5.1, 33.42], [1.56, 7.13, 33.1], [4.28, 5.05, 32.17], [4.17, 7.06, 32.05], [2.82, 4.91, 30.74], [5.56, 4.91, 30.52], [1.41, 3.06, 29.18], [1.4, 5.12, 29.16], [4.28, 3.06, 28.94], [2.89, 5.04, 27.83], [5.72, 5.03, 27.72]], "relaxed_positions_A": [[0.0, 3.05, 7.6], [5.74, 0.95, 7.78], [5.74, 5.16, 7.78], [1.43, 0.21, 8.62], [1.43, 5.9, 8.62], [2.87, 9.17, 9.32], [2.87, 11.29, 9.32], [2.87, 7.04, 9.32], [1.43, 3.05, 10.2], [1.43, 0.96, 10.31], [1.43, 5.15, 10.31], [5.74, 12.2, 11.07], [5.74, 6.13, 11.07], [1.44, 9.17, 11.86], [1.43, 11.25, 11.89], [1.43, 7.08, 11.89], [0.0, 3.06, 12.7], [0.0, 0.94, 12.73], [5.74, 5.17, 12.73], [1.43, 0.0, 13.55], [1.43, 6.11, 13.55], [2.87, 9.17, 14.38], [2.87, 11.27, 14.38], [2.87, 7.07, 14.38], [1.43, 3.06, 15.21], [1.43, 0.95, 15.21], [1.43, 5.16, 15.21], [0.0, 0.0, 16.03], [0.0, 6.11, 16.03], [1.43, 9.17, 16.86], [1.43, 11.27, 16.86], [1.43, 7.07, 16.86], [0.0, 3.06, 17.69], [0.0, 0.95, 17.69], [0.0, 5.16, 17.69], [1.43, 0.0, 18.52], [1.43, 6.11, 18.52], [2.87, 9.17, 19.35], [2.87, 11.27, 19.35], [2.87, 7.07, 19.35], [1.43, 3.06, 20.18], [1.43, 0.95, 20.18], [1.43, 5.16, 20.18], [0.0, 0.0, 21.0], [0.0, 6.11, 21.0], [1.43, 9.17, 21.78], [1.43, 11.28, 21.83], [1.43, 7.06, 21.83], [0.0, 3.06, 22.69], [0.0, 0.97, 22.67], [-0.0, 5.14, 22.67], [1.43, 0.03, 23.49], [1.43, 6.09, 23.49], [2.85, 9.17, 24.18], [2.87, 11.29, 24.28], [2.87, 7.05, 24.28], [1.44, 3.06, 25.26], [1.44, 0.97, 25.22], [1.44, 5.14, 25.22], [0.02, 12.14, 26.0], [0.02, 6.19, 26.0], [1.47, 9.17, 26.63], [1.45, 11.28, 26.78], [1.45, 7.05, 26.78], [2.87, 3.05, 7.6], [2.87, 0.95, 7.78], [2.87, 5.16, 7.78], [4.3, 0.21, 8.62], [4.3, 5.9, 8.62], [0.0, 9.17, 9.32], [5.74, 11.29, 9.32], [5.74, 7.04, 9.32], [4.3, 3.05, 10.2], [4.3, 0.96, 10.31], [4.3, 5.15, 10.31], [2.87, 12.2, 11.07], [2.87, 6.13, 11.07], [4.3, 9.17, 11.86], [4.3, 11.25, 11.89], [4.3, 7.08, 11.89], [2.87, 3.06, 12.7], [2.87, 0.94, 12.73], [2.87, 5.17, 12.73], [4.3, 0.0, 13.55], [4.3, 6.11, 13.55], [5.74, 9.17, 14.38], [5.74, 11.27, 14.38], [5.74, 7.07, 14.38], [4.3, 3.06, 15.21], [4.3, 0.95, 15.21], [4.3, 5.16, 15.21], [2.87, 0.0, 16.03], [2.87, 6.11, 16.03], [4.3, 9.17, 16.86], [4.3, 11.27, 16.86], [4.3, 7.07, 16.86], [2.87, 3.06, 17.69], [2.87, 0.95, 17.69], [2.87, 5.16, 17.69], [4.3, 0.0, 18.52], [4.3, 6.11, 18.52], [5.74, 9.17, 19.35], [5.74, 11.27, 19.35], [5.74, 7.07, 19.35], [4.3, 3.06, 20.18], [4.3, 0.95, 20.18], [4.3, 5.16, 20.18], [2.87, 0.0, 21.0], [2.87, 6.11, 21.0], [4.31, 9.17, 21.79], [4.31, 11.28, 21.83], [4.31, 7.06, 21.83], [2.87, 3.06, 22.69], [2.87, 0.97, 22.67], [2.87, 5.14, 22.67], [4.31, 0.02, 23.5], [4.31, 6.09, 23.5], [0.02, 9.17, 24.21], [0.0, 11.29, 24.3], [0.0, 7.04, 24.3], [4.3, 3.06, 25.23], [4.3, 0.97, 25.23], [4.3, 5.14, 25.23], [2.86, 12.11, 25.96], [2.85, 6.23, 25.96], [4.27, 9.17, 26.5], [4.3, 11.28, 26.74], [4.3, 7.06, 26.74], [3.0, 9.17, 48.43], [0.16, 9.17, 48.05], [1.6, 11.21, 47.49], [4.3, 9.17, 46.96], [4.27, 11.21, 46.71], [2.49, 9.16, 45.88], [5.28, 9.17, 45.19], [1.33, 11.21, 44.46], [1.36, 9.17, 44.26], [4.43, 11.2, 43.42], [2.88, 9.18, 43.05], [0.19, 9.16, 42.64], [3.06, 7.13, 41.17], [0.01, 11.21, 40.77], [1.56, 9.17, 40.39], [4.23, 11.2, 39.53], [4.19, 9.16, 39.37], [2.37, 11.19, 38.67], [5.23, 7.12, 37.83], [1.32, 9.16, 37.13], [1.36, 7.12, 36.96], [4.43, 9.17, 36.11], [2.88, 11.21, 35.73], [0.19, 11.2, 35.33], [3.06, 9.16, 33.85], [0.01, 9.18, 33.45], [1.52, 11.22, 33.04], [4.19, 9.17, 32.31], [4.18, 11.27, 32.11], [2.37, 9.17, 31.45], [5.42, 9.16, 30.87], [1.36, 7.02, 29.95], [1.34, 9.17, 29.74], [4.31, 7.03, 29.24], [3.02, 9.17, 28.9], [5.64, 9.17, 28.51], [3.0, 1.02, 48.43], [0.16, 1.02, 48.05], [1.6, 3.06, 47.49], [4.3, 1.02, 46.96], [4.27, 3.06, 46.71], [2.49, 1.02, 45.88], [5.28, 1.02, 45.19], [1.33, 3.06, 44.46], [1.36, 1.02, 44.26], [4.43, 3.06, 43.42], [2.88, 1.03, 43.05], [0.19, 1.01, 42.64], [3.06, 11.2, 41.17], [0.01, 3.07, 40.77], [1.56, 1.02, 40.39], [4.23, 3.05, 39.53], [4.19, 1.01, 39.37], [2.37, 3.05, 38.67], [5.23, 11.2, 37.83], [1.32, 1.01, 37.13], [1.36, 11.2, 36.96], [4.43, 1.02, 36.11], [2.88, 3.07, 35.73], [0.19, 3.05, 35.33], [3.06, 1.01, 33.85], [0.01, 1.03, 33.45], [1.54, 3.06, 33.01], [4.25, 1.06, 32.21], [4.26, 3.06, 32.24], [2.69, 1.21, 30.94], [5.5, 1.21, 30.58], [1.36, 11.32, 29.95], [1.38, 1.0, 29.25], [4.3, 11.31, 29.24], [2.89, 1.07, 28.01], [5.72, 1.09, 27.81], [3.0, 5.09, 48.43], [0.16, 5.09, 48.05], [1.6, 7.13, 47.49], [4.3, 5.09, 46.96], [4.27, 7.13, 46.71], [2.49, 5.09, 45.88], [5.28, 5.09, 45.19], [1.33, 7.13, 44.46], [1.36, 5.09, 44.26], [4.43, 7.13, 43.42], [2.88, 5.1, 43.05], [0.19, 5.08, 42.64], [3.06, 3.05, 41.17], [0.01, 7.14, 40.77], [1.56, 5.1, 40.39], [4.23, 7.12, 39.53], [4.19, 5.09, 39.37], [2.37, 7.12, 38.67], [5.23, 3.05, 37.83], [1.32, 5.09, 37.13], [1.36, 3.05, 36.96], [4.43, 5.09, 36.11], [2.88, 7.14, 35.73], [0.19, 7.12, 35.33], [3.06, 5.09, 33.85], [0.01, 5.1, 33.45], [1.52, 7.13, 33.04], [4.26, 5.06, 32.21], [4.17, 7.07, 32.11], [2.7, 4.91, 30.93], [5.5, 4.91, 30.58], [1.39, 3.06, 29.32], [1.38, 5.11, 29.25], [4.29, 3.06, 28.91], [2.89, 5.05, 28.0], [5.72, 5.03, 27.81]], "largest_force_eV_per_A": 0.046}, "run_times": ["structure search with the learned potential PET-MAD and D3 (236 atoms): 687 s on 16 vCPUs (AMD EPYC).", "r²SCAN+rVV10 potentials and edges of a bulk crystal in our DFT code, 2 runs (8 to 12 atoms): 3 to 6 s each on 16 vCPUs (AMD EPYC).", "HSE06 band edges of a bulk crystal in our DFT code, 2 runs (8 to 12 atoms): 8 to 31 s each on 16 vCPUs (AMD EPYC, Intel Xeon).", "r²SCAN+rVV10 relaxation of a slab in our DFT code, 3 runs (108 to 236 atoms): 71 to 1,417 s each on 16 vCPUs (Intel Xeon).", "r²SCAN+rVV10 single point of a slab in our DFT code, 3 runs (108 to 236 atoms): 66 to 622 s each on 16 vCPUs (Intel Xeon)."]}